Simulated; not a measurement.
{"series": "Adsorption of CFx on hydroxylated monoclinic ZrO₂(-111), with 4.5 bridging OH per nm²", "what_changes": "the number of F", "about": "These values are gathered from the members' own records, and the series may have further members that aren't given here. A pair of members is compared in the methods that have both. The methods disagree on it if two put it in opposite orders, each by more than any stated margin, and it's otherwise too close to tell if one is within that margin. Signs are counted likewise. A percentage is null where the mean size is within the margin. Agreement between methods doesn't show that they're right.", "quantities": [{"quantity": "adsorption energy, in eV", "methods_and_checks": ["Plane-wave PAW DFT, with one adsorbate in a periodic slab's cell. A learned potential proposed the poses, r²SCAN+rVV10 relaxed the best, and the other functionals took its lowest structure, which they relaxed again on metals and left as it was elsewhere, so another form may be lower in them. Each value is for the lowest structure found in which the adsorbate stays whole, counted from the clean slab and the free adsorbate, and is negative for binding. A member that reacted in every start, or in effect in its lowest structure, is missing. Reactions weren't searched for and no barrier was calculated, so a member with no remark on a lower product may be only metastable too. Members can also differ in their cell, as each one's coverage shows, and unlike surfaces in their slab's thickness and in how fully they're ended."], "members": [{"member": "CF", "note": "0.8 per nm²; C bonded to the surface's Zr at 2.33 Å, with 4 Zr–O bonds of the slab opened; the search also met a lower product of a reaction, at -3.69 eV in r²SCAN+rVV10; its class is unchecked against measurements", "r²SCAN+rVV10": -1.95, "rev-vdW-DF2": -1.93, "RPBE-D3": -1.73, "HSE06-D3": -2.09, "ωB97M-V": -1.47}, {"member": "CF2", "note": "0.8 per nm²; C bonded to the surface's Zr at 2.38 Å, hydrogen-bonded; the search also met a lower product of a reaction, at -1.97 eV in r²SCAN+rVV10; its class is unchecked against measurements", "r²SCAN+rVV10": -1.8, "rev-vdW-DF2": -1.52, "RPBE-D3": -1.11, "HSE06-D3": -1.75, "ωB97M-V": -1.61}, {"member": "CF3", "note": "0.8 per nm²; C bonded to the surface's O at 1.29 Å, hydrogen-bonded, with 2 Zr–O bonds of the slab opened; its class is unchecked against measurements; its own record has a doubt", "r²SCAN+rVV10": -1.04, "rev-vdW-DF2": -1.14, "RPBE-D3": -1.02, "HSE06-D3": -1.17}, {"member": "CF4", "note": "0.8 per nm²; F bonded to the surface's Zr at 2.68 Å; its class is unchecked against measurements", "r²SCAN+rVV10": -0.38, "rev-vdW-DF2": -0.24, "RPBE-D3": -0.15, "HSE06-D3": -0.27, "ωB97M-V": -0.37}], "agreement": {"margin": 0.05, "all methods": {"on_each_member's_sign": {"agree": 4, "disagree": 0}, "on_each_pair's_order": {"agree": 5, "disagree": 1}}, "rev-vdW-DF2 against r²SCAN+rVV10": {"on_each_member's_sign": {"agree": 4, "disagree": 0}, "on_each_pair's_order": {"agree": 6, "disagree": 0}, "mean_difference": 0.085, "mean_absolute_difference_as_percent_of_the_mean_size": 10.4, "mean_absolute_difference_in_changes_between_members_as_percent_of_their_mean_size": 23.0}, "RPBE-D3 against r²SCAN+rVV10": {"on_each_member's_sign": {"agree": 4, "disagree": 0}, "on_each_pair's_order": {"agree": 6, "disagree": 0}, "mean_difference": 0.29, "mean_absolute_difference_as_percent_of_the_mean_size": 22.4, "mean_absolute_difference_in_changes_between_members_as_percent_of_their_mean_size": 36.9}, "HSE06-D3 against r²SCAN+rVV10": {"on_each_member's_sign": {"agree": 4, "disagree": 0}, "on_each_pair's_order": {"agree": 6, "disagree": 0}, "mean_difference": -0.0275, "mean_absolute_difference_as_percent_of_the_mean_size": 8.3, "mean_absolute_difference_in_changes_between_members_as_percent_of_their_mean_size": 17.0}, "ωB97M-V against r²SCAN+rVV10": {"on_each_member's_sign": {"agree": 3, "disagree": 0}, "on_each_pair's_order": {"agree": 2, "disagree": 1}, "mean_difference": 0.227, "mean_absolute_difference_as_percent_of_the_mean_size": 16.5, "mean_absolute_difference_in_changes_between_members_as_percent_of_their_mean_size": 29.9}}}]}